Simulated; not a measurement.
{"series": "The ideal strength of C40 crystals in tension along [2 -1 -1 0]", "what_changes": "the crystal", "about": "These values are gathered from the members' own records, and the series may have further members that aren't given here. A pair of members is compared in the methods that have both. The methods disagree on it if two put it in opposite orders, each by more than any stated margin, and it's otherwise too close to tell if one is within that margin. Signs are counted likewise. A percentage is null where the mean size is within the margin. Agreement between methods doesn't show that they're right.", "quantities": [{"quantity": "the peak stress, in GPa", "methods_and_checks": [{"for": ["C40 TiSi2", "C40 VSi2", "C40 NbSi2", "C40 MoSi2", "C40 TaSi2"], "about": "The ideal strength is the first peak of the true stress against the engineering strain, along a path that keeps the cell's periodicity and the symmetry that the load leaves. It is an upper bound for a crystal with no defects, and real ones usually fail far below it. Each functional followed its own path in VASP 6.6.1 (a patched build). On the cases calculated so far, the main method missed its check against published measurements, most of them taken from abstracts or at second hand: the limit in tension should be at least the strength of the best whiskers, nanowires and sheets, and was 2.4 times that at the median of 31 axes. But it was over 10% below in 5, mostly fcc metals along [1 1 0], whose measurements are themselves doubtful. Over all, the order was right in 84% of the pairs whose measurements differ by over 30%."}, {"for": ["C40 CrSi2"], "about": "The ideal strength is the first peak of the true stress against the engineering strain, along a path that keeps the cell's periodicity and the symmetry that the load leaves. It is an upper bound for a crystal with no defects, and real ones usually fail far below it. Each functional followed its own path in VASP 6.6.1 (a patched build), but any value of HSE06's is an estimate from a single point. On the cases calculated so far, the main method missed its check against published measurements, most of them taken from abstracts or at second hand: the limit in tension should be at least the strength of the best whiskers, nanowires and sheets, and was 2.4 times that at the median of 31 axes. But it was over 10% below in 5, mostly fcc metals along [1 1 0], whose measurements are themselves doubtful. Over all, the order was right in 84% of the pairs whose measurements differ by over 30%."}], "members": [{"member": "C40 TiSi2", "r2SCAN": 24.6, "PBEsol": 26.7, "RPBE": 22.5}, {"member": "C40 VSi2", "note": "At the highest stress, r²SCAN has a state with moments of up to 0.28 μB that is 1.0 meV an atom lower. On the same structure its stress is about 31.2 GPa, against 31.2 without spin.", "r2SCAN": 31.2, "PBEsol": 31.5, "RPBE": 27.5}, {"member": "C40 CrSi2", "r2SCAN": 34.7, "PBEsol": 32.5, "RPBE": 28.8, "HSE06": 37.7}, {"member": "C40 NbSi2", "r2SCAN": 29.0, "PBEsol": 30.2, "RPBE": 26.6}, {"member": "C40 MoSi2", "note": "This crystal was treated as a metal, though r²SCAN gives it a gap of about 0.2 eV, so no hybrid was run.", "r2SCAN": 32.0, "PBEsol": 31.3, "RPBE": 27.8}, {"member": "C40 TaSi2", "r2SCAN": 29.7, "PBEsol": 30.3, "RPBE": 26.6}], "agreement": {"margin": 0.2, "all methods": {"on_each_member's_sign": {"agree": 6, "disagree": 0}, "on_each_pair's_order": {"agree": 13, "disagree": 0, "too_close_to_tell": 2}}, "PBEsol against r2SCAN": {"on_each_member's_sign": {"agree": 6, "disagree": 0}, "on_each_pair's_order": {"agree": 13, "disagree": 0, "too_close_to_tell": 2}, "mean_difference": 0.217, "mean_absolute_difference_as_percent_of_the_mean_size": 3.9, "mean_absolute_difference_in_changes_between_members_as_percent_of_their_mean_size": 45.1}, "RPBE against r2SCAN": {"on_each_member's_sign": {"agree": 6, "disagree": 0}, "on_each_pair's_order": {"agree": 14, "disagree": 0, "too_close_to_tell": 1}, "mean_difference": -3.57, "mean_absolute_difference_as_percent_of_the_mean_size": 11.8, "mean_absolute_difference_in_changes_between_members_as_percent_of_their_mean_size": 41.0}}}, {"quantity": "the strain at the peak, in per cent", "methods_and_checks": [{"for": ["C40 TiSi2", "C40 VSi2", "C40 NbSi2", "C40 MoSi2", "C40 TaSi2"], "about": "The ideal strength is the first peak of the true stress against the engineering strain, along a path that keeps the cell's periodicity and the symmetry that the load leaves. It is an upper bound for a crystal with no defects, and real ones usually fail far below it. Each functional followed its own path in VASP 6.6.1 (a patched build). On the cases calculated so far, the main method missed its check against published measurements, most of them taken from abstracts or at second hand: the limit in tension should be at least the strength of the best whiskers, nanowires and sheets, and was 2.4 times that at the median of 31 axes. But it was over 10% below in 5, mostly fcc metals along [1 1 0], whose measurements are themselves doubtful. Over all, the order was right in 84% of the pairs whose measurements differ by over 30%."}, {"for": ["C40 CrSi2"], "about": "The ideal strength is the first peak of the true stress against the engineering strain, along a path that keeps the cell's periodicity and the symmetry that the load leaves. It is an upper bound for a crystal with no defects, and real ones usually fail far below it. Each functional followed its own path in VASP 6.6.1 (a patched build), but any value of HSE06's is an estimate from a single point. On the cases calculated so far, the main method missed its check against published measurements, most of them taken from abstracts or at second hand: the limit in tension should be at least the strength of the best whiskers, nanowires and sheets, and was 2.4 times that at the median of 31 axes. But it was over 10% below in 5, mostly fcc metals along [1 1 0], whose measurements are themselves doubtful. Over all, the order was right in 84% of the pairs whose measurements differ by over 30%."}], "members": [{"member": "C40 TiSi2", "r2SCAN": 15.0, "PBEsol": 16.1, "RPBE": 15.0}, {"member": "C40 VSi2", "note": "At the highest stress, r²SCAN has a state with moments of up to 0.28 μB that is 1.0 meV an atom lower. On the same structure its stress is about 31.2 GPa, against 31.2 without spin.", "r2SCAN": 17.5, "PBEsol": 20.0, "RPBE": 17.5}, {"member": "C40 CrSi2", "r2SCAN": 17.5, "PBEsol": 17.5, "RPBE": 17.5}, {"member": "C40 NbSi2", "r2SCAN": 17.5, "PBEsol": 20.0, "RPBE": 17.5}, {"member": "C40 MoSi2", "note": "This crystal was treated as a metal, though r²SCAN gives it a gap of about 0.2 eV, so no hybrid was run.", "r2SCAN": 17.5, "PBEsol": 17.5, "RPBE": 17.5}, {"member": "C40 TaSi2", "r2SCAN": 17.5, "PBEsol": 17.5, "RPBE": 17.5}], "agreement": {"margin": 2.0, "all methods": {"on_each_member's_sign": {"agree": 6, "disagree": 0}, "on_each_pair's_order": {"agree": 2, "disagree": 0, "too_close_to_tell": 13}}, "PBEsol against r2SCAN": {"on_each_member's_sign": {"agree": 6, "disagree": 0}, "on_each_pair's_order": {"agree": 2, "disagree": 0, "too_close_to_tell": 13}, "mean_difference": 1.02, "mean_absolute_difference_as_percent_of_the_mean_size": 6.0, "mean_absolute_difference_in_changes_between_members_as_percent_of_their_mean_size": null}, "RPBE against r2SCAN": {"on_each_member's_sign": {"agree": 6, "disagree": 0}, "on_each_pair's_order": {"agree": 5, "disagree": 0, "too_close_to_tell": 10}, "mean_difference": 0.0, "mean_absolute_difference_as_percent_of_the_mean_size": 0.0, "mean_absolute_difference_in_changes_between_members_as_percent_of_their_mean_size": null}}}]}